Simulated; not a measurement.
{"subject": "Diffusion of Mg in place of Al, with one Al vacancy, along the coincidence interface of Al3Sc(111) with O-terminated α-quartz SiO2(0001)", "series": ["Vacancies, alone or with a guest, diffusing along the coincidence interface of Al3Sc(111) with O-terminated α-quartz SiO2(0001), in which the moving element changes", "Diffusion of Mg in place of Al, with one Al vacancy, along interfaces of Al3Sc (L12), in which the liner or cap changes"], "method": "Plane-wave PAW r²SCAN, at a cutoff of 540 eV, with no spin–orbit coupling, zero-point energy, tunnelling or entropy. The periodic cell has 148 sites and one defect, 10.0 Å from its images. Its size is fixed, as are the atoms at its second interface, 15.5 Å away through the Al3Sc and 10.6 Å on the other side. The perfect crystal's cell has 108 sites, and meshes that are about as dense. A learned potential proposed the defect's forms and the hops between them, some of several atoms at once, from 4.5 Å into the Al3Sc, where heights are negative, to 1.0 Å beyond the interface. The guest wasn't tried on the sites of the SiO2 or inside that, where it may lie lower. An optimiser of ours then relaxed on r²SCAN's forces the forms that might be lowest, and the forms and saddles of the lowest routes, aiming at 0.03 eV/Å, on 4 k-points and with a Gaussian smearing of 0.25 eV. Those runs had no spin. It passed by those of the host's hops that the potential, corrected by the case's DFT results, put about 0.3 eV or more under their route's top. For some lesser hop it found only a path that stays under the route's top, and no saddle. Hops in which atoms pass from site to site in a ring round the cell, or that take an antisite about half its width from the rest of the defect, were left out. Each relaxed hop was traced from end to end, in steps that move no atom by more than about 1 Å, so a short one may have no points but its ends and its top. No frequencies were calculated. Each energy is a single point on 27 k-points, with a search for lower electronic states, extrapolated from a smearing of 0.15 eV. There the program solves a few k-points and interpolates to the rest, and the search's trials take a coarser mesh. The other methods are such single points on r²SCAN's deciding structures, on 27 k-points, scaled to their own volume of Al3Sc: PBEsol (510 eV, lengths × 0.9961) and RPBE (510 eV, lengths × 1.0128). Lengths, charges and moments are r²SCAN's. A route is a chain of hops that carries Mg on without end, at least partly along the named direction, and its migration barrier is its highest point over that defect's lowest form. A guest and its vacancy or extra atom travel together, within about half the cell's width, so routes on which they part are left out. Of the host's atoms only Al was sent from site to site, so forms and routes with antisites weren't sought, though any that turned up count. They could raise or lower the barrier. Each migration barrier counts from the lowest state in its own cell, so where the interface binds the mover it can have a higher one than the crystal and still carry more.", "known_errors": "In random cases without a gap, a second search, twice as hard and on another potential, changed the easiest direction's value by 0.03 eV on average (2% of the mean value), and by over 0.1 eV in 4 of 32, and the other direction's by 0.02 eV on average (1% of the mean value), and by over 0.1 eV in 3 of 32. In tests, mostly of metals' grain boundaries, a new search in a cell of about twice the area changed the easiest direction's value by 0.15 eV on average (8% of the mean value), and by over 0.1 eV in 7 of 12, and the other direction's by 0.13 eV on average (6% of the mean value), and by over 0.1 eV in 3 of 11. One ordered boundary or interface at 0 K isn't a real one, which is more disordered and has many routes. ", "lab_check": "This sort missed its lab check, of activation energies along wires' interfaces. Differences between liners or caps were off by 0.39 eV, or 128% of their measured size. Real liners and caps are often amorphous, and ours are crystals.", "clean_interface": {"method": "r²SCAN", "surface_cells_of_wire_and_partner": [3, 4], "angle_between_their_shortest_lattice_vectors_deg": 30.0, "wire_strain_percent": 0, "partner_principal_strains_percent": [1.7, 1.7], "wire_thickness_A": 15.5, "partner_thickness_A": 10.6, "wire_atoms_in_a_full_layer": 12, "wire_atoms_added_at_the_interface": 8, "wires_outer_layers": [{"atoms": 8, "spacing_from_the_partners_first_layer_A": 1.27}], "pairs_across_the_interface": {"Al-O": {"shortest_A": 1.75, "within_2.24_A": {"pairs_per_nm2": 10.4, "mean_A": 1.86}}, "Al-Si": {"shortest_A": 2.98}, "Sc-O": {"shortest_A": 2.05, "within_2.83_A": {"pairs_per_nm2": 6.9, "mean_A": 2.21}}, "Sc-Si": {"shortest_A": 3.06, "within_3.37_A": {"pairs_per_nm2": 2.3, "mean_A": 3.07}}}, "work_of_parting_one_layer_within_the_wire_J_m2": 2.08, "partner": "Every layer of it has distorted, by 0.23 to 0.9 Å.", "found_by": "learned potentials' searches over translations and the number of the wire's formula units, with the lowest forms relaxed in r²SCAN. The orientation and termination were chosen, and the interface was kept sharp."}, "in_the_perfect_crystal": [{"defect": "Mg in place of Al, with one Al vacancy", "searched": {"PET-MAD": {"starts": 30, "forms": 9, "paths": 35}, "r²SCAN": {"forms": 11, "paths": 3, "further_tops_looked_at": 10}}, "forms": [{"form": "A", "Mg": {"neighbours_A": {"Al": [2.91, 2.91, 2.91, 2.91, 2.91, 2.91, 2.91, 2.91], "Sc": [2.94, 2.94, 2.94, 2.94]}, "next_atom_beyond_those_A": 4.08, "Voronoi_volume_A3": 17.6, "from_the_nearest_Al_site_A": 0.0, "Bader_charge_e": 1.47}, "emptiest_Al_site_before_it_was_emptied": {"neighbours_A": {"Sc": [2.89, 2.89, 2.89, 2.89], "Al": [2.89, 2.89, 2.89, 2.89, 2.89, 2.89, 2.89, 2.89]}, "next_atom_beyond_those_A": 4.09, "Voronoi_volume_A3": 17.1}, "nearest_atom_to_that_site_now_A": 2.85, "Mg_to_that_A": 7.08, "over_the_lowest_form_eV": {"r²SCAN": 0.0}}, {"form": "B", "Mg": {"neighbours_A": {"Al": [2.9, 2.9, 2.91, 2.91, 2.91, 2.91, 2.91, 2.91], "Sc": [2.94, 2.94, 2.94, 2.94]}, "next_atom_beyond_those_A": 4.08, "Voronoi_volume_A3": 17.6, "from_the_nearest_Al_site_A": 0.0, "Bader_charge_e": 1.47}, "emptiest_Al_site_before_it_was_emptied": {"neighbours_A": {"Sc": [2.89, 2.89, 2.89, 2.89], "Al": [2.89, 2.89, 2.89, 2.89, 2.89, 2.89, 2.89, 2.89]}, "next_atom_beyond_those_A": 4.09, "Voronoi_volume_A3": 17.1}, "nearest_atom_to_that_site_now_A": 2.86, "Mg_to_that_A": 7.64, "over_the_lowest_form_eV": {"r²SCAN": 0.01}}, {"form": "C", "Mg": {"neighbours_A": {"Al": [2.9, 2.9, 2.9, 2.9, 2.9, 2.9, 2.9, 2.9], "Sc": [2.94, 2.94, 2.94, 2.94]}, "next_atom_beyond_those_A": 4.06, "Voronoi_volume_A3": 17.5, "from_the_nearest_Al_site_A": 0.0, "Bader_charge_e": 1.46}, "emptiest_Al_site_before_it_was_emptied": {"neighbours_A": {"Sc": [2.89, 2.89, 2.89, 2.89], "Al": [2.89, 2.89, 2.89, 2.89, 2.89, 2.89, 2.89, 2.89]}, "next_atom_beyond_those_A": 4.09, "Voronoi_volume_A3": 17.1}, "nearest_atom_to_that_site_now_A": 2.86, "Mg_to_that_A": 4.09, "over_the_lowest_form_eV": {"r²SCAN": 0.04}}, {"form": "D", "Mg": {"neighbours_A": {"Al": [2.87, 2.87, 2.9, 2.9, 2.95, 2.96, 2.98], "Sc": [2.93, 2.93, 2.97, 2.97]}, "next_atom_beyond_those_A": 3.96, "Voronoi_volume_A3": 19.4, "from_the_nearest_Al_site_A": 0.1, "Bader_charge_e": 1.41}, "emptiest_Al_site_before_it_was_emptied": {"neighbours_A": {"Sc": [2.89, 2.89, 2.89, 2.89], "Al": [2.89, 2.89, 2.89, 2.89, 2.89, 2.89, 2.89, 2.89]}, "next_atom_beyond_those_A": 4.09, "Voronoi_volume_A3": 17.1}, "nearest_atom_to_that_site_now_A": 2.79, "Mg_to_that_A": 2.79, "over_the_lowest_form_eV": {"r²SCAN": 0.07}}], "main_hops": [{"hop": 1, "between_forms": ["D", "D"], "atoms_that_move_A": [["Mg", 2.69]], "Mg_at_the_top": {"neighbours_A": {"Al": [2.61, 2.62, 3.03, 3.03, 3.33, 3.33], "Sc": [2.81, 2.81]}, "next_atom_beyond_those_A": 3.71, "Voronoi_volume_A3": 22.2, "Bader_charge_e": 1.37}, "top_over_its_two_ends_eV": {"r²SCAN": [0.72, 0.72]}, "top_over_the_lowest_form_eV": {"r²SCAN": 0.79}}, {"hop": 2, "between_forms": ["one that isn't listed", "D"], "atoms_that_move_A": [["Al", 2.79]], "Al_at_the_top": {"neighbours_A": {"Al": [2.55, 2.55, 2.98, 2.99], "Sc": [2.77, 2.77]}, "next_atom_beyond_those_A": 3.33, "Voronoi_volume_A3": 21.7, "Bader_charge_e": -0.81}, "top_over_the_lowest_form_eV": {"r²SCAN": 0.99}}, {"hop": 3, "between_forms": ["C", "D"], "atoms_that_move_A": [["Al", 2.85]], "Al_at_the_top": {"neighbours_A": {"Al": [2.55, 2.55, 3.01], "Sc": [2.77, 2.77], "Mg": [2.92]}, "next_atom_beyond_those_A": 3.39, "Voronoi_volume_A3": 21.7, "Bader_charge_e": -0.88}, "top_over_its_two_ends_eV": {"r²SCAN": [1.05, 1.03]}, "top_over_the_lowest_form_eV": {"r²SCAN": 1.09}}], "lowest_route_in_any_direction": {"hops_in_a_repeat": 6, "repeat_A": 4.09, "highest_hop": 3, "migration_barrier_eV": {"r²SCAN": 1.09, "PBEsol": 1.02, "RPBE": 0.95}}}], "at_the_interface": [{"defect": "Mg in place of Al, with one Al vacancy", "searched": {"PET-MAD": {"starts": 242, "forms": 285, "paths": 325}, "r²SCAN": {"forms": 19, "paths": 11, "further_tops_looked_at": 9}}, "forms": [{"form": "A", "Mg": {"height_A": -0.5, "neighbours_A": {"O": [2.07, 2.08]}, "next_atom_beyond_those_A": 2.76, "Voronoi_volume_A3": 20.3, "from_the_nearest_Al_site_A": 0.61}, "emptiest_Al_site_before_it_was_emptied": {"height_A": -0.89, "neighbours_A": {"O": [1.84]}, "next_atom_beyond_those_A": 2.56, "Voronoi_volume_A3": 17.3}, "nearest_atom_to_that_site_now_A": 1.8, "Mg_to_that_A": 2.15, "host_atoms_well_off_their_sites": 1, "over_the_lowest_form_eV": {"r²SCAN": 0.0}}, {"form": "B", "Mg": {"height_A": -2.73, "neighbours_A": {"Al": [2.87, 2.89, 2.91, 2.93, 3.04, 3.09, 3.16], "Sc": [2.95, 3.0, 3.18]}, "next_atom_beyond_those_A": 3.89, "Voronoi_volume_A3": 22.5, "from_the_nearest_Al_site_A": 0.43}, "emptiest_Al_site_before_it_was_emptied": {"height_A": -0.8, "neighbours_A": {"O": [1.89]}, "next_atom_beyond_those_A": 2.56, "Voronoi_volume_A3": 19.0}, "nearest_atom_to_that_site_now_A": 2.18, "Mg_to_that_A": 2.23, "over_the_lowest_form_eV": {"r²SCAN": 1.2}}, {"form": "C", "Mg": {"height_A": -0.49, "neighbours_A": {"O": [2.12, 2.13]}, "next_atom_beyond_those_A": 2.8, "Voronoi_volume_A3": 20.4, "from_the_nearest_Al_site_A": 0.66}, "emptiest_Al_site_before_it_was_emptied": {"height_A": -2.83, "neighbours_A": {"Al": [2.83, 2.83, 2.87, 2.87, 2.99, 3.02, 3.04, 3.08], "Sc": [2.88, 2.89, 3.05]}, "next_atom_beyond_those_A": 3.91, "Voronoi_volume_A3": 19.2}, "nearest_atom_to_that_site_now_A": 2.7, "Mg_to_that_A": 2.75, "over_the_lowest_form_eV": {"r²SCAN": 2.17}}], "main_hops": [{"hop": 1, "between_forms": ["one that isn't listed", "one that isn't listed"], "atoms_that_move_A": [["Al", 2.74]], "Al_at_the_top": {"height_A": -3.15, "neighbours_A": {"Al": [2.55, 2.64, 2.8, 2.99, 3.0], "Sc": [2.83, 2.97]}, "next_atom_beyond_those_A": 3.54, "Voronoi_volume_A3": 22.7}, "top_over_the_lowest_form_eV": {"r²SCAN": 2.75}}, {"hop": 2, "between_forms": ["B", "C"], "atoms_that_move_A": [["Al", 2.93], ["Mg", 2.73]], "Mg_at_the_top": {"height_A": -0.12, "neighbours_A": {"O": [2.07, 2.08]}, "next_atom_beyond_those_A": 2.37, "Voronoi_volume_A3": 18.1}, "top_over_its_two_ends_eV": {"r²SCAN": [1.57, 0.6]}, "top_over_the_lowest_form_eV": {"r²SCAN": 2.77}}, {"hop": 3, "between_forms": ["one that isn't listed", "one that isn't listed"], "atoms_that_move_A": [["Al", 2.76]], "Al_at_the_top": {"height_A": -2.65, "neighbours_A": {"Al": [2.58], "Sc": [2.78, 2.86, 2.9]}, "next_atom_beyond_those_A": 3.43, "Voronoi_volume_A3": 25.4}, "top_over_the_lowest_form_eV": {"r²SCAN": 2.79}}], "lowest_route_along_[10-1]": {"hops_in_a_repeat": 24, "repeat_A": {"[10-1]": 8.67, "[-12-1]": 5.01}, "highest_hop": 3, "migration_barrier_eV": {"r²SCAN": 2.79, "PBEsol": 2.72, "RPBE": 2.63}}, "lowest_route_along_[-12-1]": {"hops_in_a_repeat": 24, "repeat_A": {"[10-1]": 8.67, "[-12-1]": 5.01}, "highest_hop": 3, "migration_barrier_eV": {"r²SCAN": 2.79, "PBEsol": 2.72, "RPBE": 2.63}}}], "result": {"in the perfect crystal": {"migration_barrier_eV": {"r²SCAN": 1.09, "PBEsol": 1.02, "RPBE": 0.95}}, "along [10-1]": {"migration_barrier_eV": {"r²SCAN": 2.79, "PBEsol": 2.72, "RPBE": 2.63}}, "along [-12-1]": {"migration_barrier_eV": {"r²SCAN": 2.79, "PBEsol": 2.72, "RPBE": 2.63}}, "segregation_energy_eV_negative_if_bound": {"r²SCAN": -3.11, "PBEsol": -3.01, "RPBE": -2.86}, "easiest_top_over_the_lowest_state_in_the_perfect_crystal_eV": {"r²SCAN": -0.32, "PBEsol": -0.3, "RPBE": -0.23}, "easiest_direction_less_the_perfect_crystal_eV": {"r²SCAN": 1.7, "PBEsol": 1.7, "RPBE": 1.69}, "agreement": "The methods agree on the sign. In r²SCAN, PBEsol and RPBE the migration barrier is higher along the interface. They span 0.01 eV, or 1% of the largest.", "with_the_segregation_energy_counted": {"about": "That difference plus the segregation energy is the change in the activation energy of the flux that this defect carries, while it's dilute and in equilibrium with the perfect crystal. A strongly bound one soon fills its sites, and then gains less. Another defect may carry more.", "easiest_direction_less_the_perfect_crystal_eV": {"r²SCAN": -1.41, "PBEsol": -1.32, "RPBE": -1.18}, "agreement": "The methods agree on the sign. In r²SCAN, PBEsol and RPBE that flux has a lower activation energy along the interface. They span 0.23 eV, or 16% of the largest."}, "log10_rates": {"about": "The common logarithm of (kT/h) exp(−E/kT), per second, with that migration barrier as E. The prefactor is assumed, and entropies and correlation are left out, so it may be off by a few powers of ten. It's for a defect that is already there.", "at_100_C": {"easiest direction": {"r²SCAN": -24.8, "PBEsol": -23.8, "RPBE": -22.6, "spread": 2.2}, "perfect crystal": {"r²SCAN": -1.8, "PBEsol": -0.9, "RPBE": 0.1, "spread": 1.9}}, "at_400_C": {"easiest direction": {"r²SCAN": -7.7, "PBEsol": -7.2, "RPBE": -6.5, "spread": 1.2}, "perfect crystal": {"r²SCAN": 5.0, "PBEsol": 5.5, "RPBE": 6.0, "spread": 1.0}}}}, "structures": {"of": "Mg in place of Al, with one Al vacancy, at the interface, relaxed in r²SCAN", "cell_A": [[8.6688, 5.0049, 0.0], [-8.6688, 5.0049, 0.0], [-0.9895, 0.6145, 26.0755]], "interface_at_z_A": 13.04, "symbols": "Sc Sc Sc Si Si Si Si O O O O O O O O Al Al Al Al Al Al Al Al Al Sc Sc Sc Sc Sc Sc Sc Sc Sc Sc Sc Sc Sc Sc Sc O O O O O O O O Si Si Si Si O O O O O O O O Si Si Si Si O O O O O O O O Si Si Si Si O O O O O O O O Si Si Si Si O O O O O O O O Sc Sc Al Al Al Al Al Al Al Al Al Al Al Al Al Al Al Al Al Al Al Al Al Al Al Al Al Al Al Al Al Al Al Al Al Al Al Al Al Al Al Al Al Al Al Al Al Al Al Al Al Mg", "lowest_form_A": [[6.62, 5.9, 24.07], [3.77, 0.8, 24.43], [0.77, 5.94, 24.16], [2.35, 1.06, 21.57], [6.81, -1.49, 21.54], [7.24, 3.11, 21.75], [2.38, 6.01, 21.69], [2.1, 2.58, 21.96], [6.52, -0.01, 22.06], [7.32, 4.43, 22.68], [1.9, 7.37, 22.42], [2.56, 5.07, 23.05], [7.75, 2.05, 22.97], [7.21, -2.46, 22.8], [2.21, 0.18, 22.99], [-0.45, 3.31, 24.2], [0.95, 0.93, 24.43], [4.86, -1.76, 24.42], [5.02, 3.24, 24.4], [6.53, 0.67, 23.71], [2.22, 3.28, 23.62], [2.31, 8.43, 23.85], [3.84, 5.72, 24.38], [-0.73, 8.46, 24.28], [1.81, 8.49, 0.45], [7.58, -1.41, 0.41], [4.67, 3.5, 0.65], [4.68, 6.85, 2.92], [1.8, 1.88, 2.9], [7.58, 1.88, 2.89], [7.57, 5.21, 5.27], [4.68, 0.18, 5.27], [1.79, 5.21, 5.27], [1.78, 8.51, 7.6], [7.55, -1.46, 7.65], [4.66, 3.52, 7.65], [4.67, 6.88, 10.1], [1.8, 1.87, 9.88], [7.53, 1.88, 9.97], [3.82, 3.17, 13.49], [-0.6, 5.49, 13.86], [0.22, 0.23, 13.41], [3.98, -2.16, 13.32], [0.9, 3.3, 13.39], [5.47, 1.1, 13.52], [5.92, 6.08, 13.6], [1.34, 7.91, 14.07], [0.23, 4.31, 14.48], [4.49, 2.02, 14.43], [4.74, 6.87, 14.38], [0.45, 9.12, 14.6], [3.38, 0.97, 15.0], [7.82, -1.83, 15.1], [7.66, 3.58, 15.09], [3.68, 5.78, 14.97], [1.28, 4.81, 15.59], [5.26, 2.73, 15.64], [5.32, -2.26, 15.61], [1.09, -0.02, 15.83], [2.51, 0.57, 16.32], [6.7, -1.83, 16.32], [6.63, 3.29, 16.29], [2.62, 5.49, 16.17], [2.39, 1.9, 17.22], [6.57, -0.36, 16.94], [6.29, 4.67, 17.04], [2.28, 6.9, 16.89], [3.23, 4.44, 17.24], [7.2, 2.19, 17.32], [7.15, -2.89, 17.44], [3.25, -0.61, 17.14], [2.83, 3.15, 18.15], [7.0, 0.76, 18.05], [6.94, 5.66, 18.13], [2.82, 8.04, 17.9], [4.11, 2.78, 19.07], [-0.24, 5.35, 18.67], [-0.31, 10.06, 18.59], [4.15, 7.49, 18.63], [1.57, 3.5, 19.07], [5.86, 0.85, 19.18], [5.95, 5.77, 19.4], [1.67, 8.35, 18.98], [0.46, 4.41, 19.79], [4.91, 1.8, 20.09], [4.82, 6.8, 19.92], [0.56, 9.27, 19.7], [3.84, 0.89, 20.91], [-0.66, 3.46, 20.45], [-0.38, 8.26, 20.54], [3.7, 6.01, 20.78], [1.13, 5.4, 20.88], [5.82, 2.7, 21.1], [5.47, -2.09, 20.85], [1.26, 0.4, 20.58], [4.37, -0.28, 12.39], [7.83, -3.11, 12.97], [3.24, 1.01, 0.59], [4.7, -1.46, 0.64], [0.34, 1.06, 0.52], [0.35, 6.04, 0.5], [1.83, 3.59, 0.51], [6.12, 1.07, 0.62], [6.17, 6.02, 0.58], [7.55, 3.57, 0.48], [3.31, 6.03, 0.43], [6.14, -0.66, 2.91], [7.58, -3.13, 2.88], [3.22, -0.65, 2.91], [3.22, 4.38, 2.91], [4.69, 1.85, 2.94], [0.34, 4.37, 2.87], [0.35, 9.39, 2.88], [1.79, 6.86, 2.88], [6.13, 4.37, 2.94], [0.34, 2.71, 5.27], [1.78, 0.19, 5.26], [6.13, -2.3, 5.27], [6.12, 2.69, 5.28], [7.57, 0.2, 5.27], [3.24, 2.7, 5.27], [3.24, 7.69, 5.28], [4.68, 5.2, 5.29], [0.34, 7.7, 5.25], [3.24, 1.01, 7.6], [4.68, -1.49, 7.65], [0.3, 1.01, 7.63], [0.32, 6.03, 7.64], [1.77, 3.56, 7.63], [6.09, 1.01, 7.64], [6.1, 6.03, 7.68], [7.55, 3.52, 7.61], [3.22, 6.02, 7.7], [6.19, -0.66, 10.22], [7.57, -3.13, 10.07], [3.19, -0.68, 9.89], [3.22, 4.38, 10.17], [4.67, 1.81, 10.03], [0.35, 4.4, 10.05], [0.31, 9.35, 9.95], [1.75, 6.82, 10.14], [6.18, 4.38, 9.99], [2.26, 7.82, 12.56], [7.1, 1.2, 12.59], [2.35, 2.92, 12.37], [1.58, 0.3, 12.08], [5.12, 4.49, 12.54]], "top_of_the_easiest_route_A": [[6.62, 5.9, 24.07], [3.77, 0.8, 24.43], [0.77, 5.94, 24.16], [2.35, 1.06, 21.57], [6.81, -1.49, 21.54], [7.24, 3.11, 21.75], [2.38, 6.01, 21.69], [2.1, 2.58, 21.96], [6.52, -0.01, 22.06], [7.32, 4.43, 22.68], [1.9, 7.37, 22.42], [2.56, 5.07, 23.05], [7.75, 2.05, 22.97], [7.21, -2.46, 22.8], [2.21, 0.18, 22.99], [-0.45, 3.31, 24.2], [0.95, 0.93, 24.43], [4.86, -1.76, 24.42], [5.02, 3.24, 24.4], [6.53, 0.67, 23.71], [2.22, 3.28, 23.62], [2.31, 8.43, 23.85], [3.84, 5.72, 24.38], [-0.73, 8.46, 24.28], [1.82, 8.51, 0.44], [7.59, -1.38, 0.39], [4.68, 3.53, 0.66], [4.69, 6.89, 2.91], [1.81, 1.92, 2.88], [7.59, 1.93, 2.87], [7.58, 5.28, 5.25], [4.69, 0.24, 5.27], [1.79, 5.27, 5.25], [1.8, 8.6, 7.57], [7.59, -1.38, 7.6], [4.69, 3.63, 7.71], [4.61, 6.91, 10.01], [1.7, 1.97, 9.9], [7.54, 1.9, 9.92], [3.18, 3.03, 13.96], [-0.62, 5.56, 13.83], [0.31, 0.25, 13.41], [4.25, -1.92, 13.55], [0.65, 3.33, 13.33], [5.24, 1.46, 13.34], [5.91, 6.09, 13.63], [1.0, 7.76, 13.69], [0.12, 4.33, 14.5], [4.32, 2.08, 14.54], [4.78, 6.9, 14.51], [0.46, 9.07, 14.52], [3.74, 0.75, 15.25], [7.72, -1.77, 15.16], [7.71, 3.65, 15.14], [3.58, 5.87, 14.92], [1.22, 4.81, 15.56], [5.25, 2.87, 15.59], [5.36, -2.49, 15.88], [1.36, -0.3, 15.7], [2.65, 0.41, 16.39], [6.73, -1.88, 16.46], [6.61, 3.33, 16.28], [2.58, 5.44, 16.14], [2.35, 1.77, 17.22], [6.53, -0.41, 17.05], [6.32, 4.69, 17.09], [2.26, 6.82, 16.93], [3.2, 4.33, 17.14], [7.14, 2.17, 17.27], [7.31, -2.91, 17.56], [3.27, -0.71, 17.36], [2.79, 3.08, 18.09], [6.98, 0.77, 18.07], [7.04, 5.62, 18.19], [2.84, 7.89, 18.0], [4.06, 2.75, 19.05], [-0.25, 5.39, 18.68], [-0.22, 9.94, 18.56], [4.17, 7.27, 18.65], [1.53, 3.49, 19.0], [5.87, 0.88, 19.22], [6.08, 5.72, 19.5], [1.72, 8.19, 19.12], [0.46, 4.41, 19.76], [4.89, 1.82, 20.1], [4.88, 6.71, 19.98], [0.62, 9.19, 19.72], [3.84, 0.9, 20.94], [-0.65, 3.48, 20.46], [-0.37, 8.23, 20.55], [3.76, 5.96, 20.87], [1.17, 5.38, 20.84], [5.8, 2.74, 21.1], [5.48, -2.1, 20.84], [1.29, 0.37, 20.58], [4.74, -0.28, 12.32], [7.83, -3.14, 12.92], [3.25, 1.04, 0.58], [4.7, -1.44, 0.64], [0.34, 1.09, 0.51], [0.36, 6.07, 0.5], [1.84, 3.62, 0.5], [6.13, 1.09, 0.62], [6.18, 6.05, 0.58], [7.56, 3.59, 0.48], [3.32, 6.06, 0.42], [6.15, -0.61, 2.9], [7.6, -3.08, 2.86], [3.24, -0.6, 2.9], [3.23, 4.43, 2.9], [4.7, 1.89, 2.94], [0.35, 4.41, 2.86], [0.36, 9.43, 2.87], [1.8, 6.91, 2.87], [6.14, 4.42, 2.94], [0.36, 2.77, 5.23], [1.79, 0.27, 5.24], [6.14, -2.24, 5.25], [6.14, 2.76, 5.28], [7.58, 0.26, 5.23], [3.25, 2.77, 5.27], [3.26, 7.75, 5.27], [4.69, 5.26, 5.29], [0.36, 7.77, 5.22], [3.22, 1.1, 7.6], [4.7, -1.4, 7.66], [0.31, 1.08, 7.6], [0.33, 6.11, 7.6], [1.79, 3.62, 7.61], [6.1, 1.1, 7.61], [6.13, 6.16, 7.66], [7.59, 3.61, 7.59], [3.22, 6.1, 7.64], [7.13, -2.01, 10.39], [3.19, -0.62, 9.96], [3.23, 4.42, 10.26], [4.63, 1.81, 9.96], [0.49, 4.56, 10.01], [0.39, 9.39, 9.99], [1.73, 6.92, 10.0], [6.36, 4.6, 9.96], [-0.2, 6.76, 12.61], [5.18, 5.03, 12.24], [6.0, 2.59, 12.1], [2.22, 2.99, 12.48], [1.73, 0.38, 12.11], [2.62, 7.7, 12.51]]}, "run_times": ["search for forms and paths on the learned potential PET-MAD (147 atoms): 5,851 s on 16 vCPUs (Intel Xeon).", "r²SCAN relaxations of forms, paths and saddles in the DFT code, 10 runs (147 atoms): 12 to 156 s each on one H100.", "force constants on the learned potential PET-MAD, from which DFT's optimiser starts, 7 runs (147 atoms): 44 to 270 s each on 8 vCPUs (AMD EPYC, Intel Xeon).", "search for forms and paths on the learned potential PET-MAD, 11 runs (107 to 147 atoms): 2 to 2,441 s each on 8 vCPUs (AMD EPYC, Intel Xeon).", "r²SCAN single point, with a search for lower electronic states, in the DFT code, 6 runs (147 atoms): 33 to 47 s each on one H100.", "PBEsol stresses of the perfect crystal, for its lattice, in the DFT code (4 atoms): 5 s on 16 vCPUs (AMD EPYC).", "PBEsol single point, with a search for lower electronic states, in the DFT code, 3 runs (147 atoms): 18 to 22 s each on one H100.", "RPBE stresses of the perfect crystal, for its lattice, in the DFT code (4 atoms): 5 s on 16 vCPUs (AMD EPYC).", "RPBE single point, with a search for lower electronic states, in the DFT code, 3 runs (147 atoms): 20 to 26 s each on one H100.", "r²SCAN single point, with a search for lower electronic states, in the DFT code (148 atoms): 692 s on 16 vCPUs (AMD EPYC).", "PBEsol single point, with a search for lower electronic states, in the DFT code (148 atoms): 256 s on 16 vCPUs (AMD EPYC).", "RPBE single point, with a search for lower electronic states, in the DFT code (148 atoms): 283 s on 16 vCPUs (AMD EPYC).", "r²SCAN relaxations of forms, paths and saddles in the DFT code, 11 runs (107 atoms): 253 to 512 s each on 8 vCPUs (AMD EPYC, AMD EPYC 9755, Intel Xeon).", "r²SCAN single point, with a search for lower electronic states, in the DFT code, 8 runs (107 to 108 atoms): 405 to 541 s each on 8 vCPUs (AMD EPYC, AMD EPYC 9755).", "PBEsol single point, with a search for lower electronic states, in the DFT code, 4 runs (107 to 108 atoms): 126 to 190 s each on 8 vCPUs (AMD EPYC, AMD EPYC 9755).", "RPBE single point, with a search for lower electronic states, in the DFT code, 4 runs (107 to 108 atoms): 138 to 215 s each on 8 vCPUs (AMD EPYC, AMD EPYC 9755)."]}